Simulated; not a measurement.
{"formula": "Mg3(OH)2F4", "space_group": "Pnnm", "property": "Bader charges", "method": {"name": "r²SCAN, with Bader's analysis of the density", "program": "our DFT code", "known_error": "In our tests on over 100 crystals, our DFT code's and VASP's mean charges of an element differed by 0.01 e in the median, and by about 0.3 e at most, in perchlorates, where our DFT code's match a calculation with all the electrons."}, "notes": ["A Bader charge is not an oxidation state: in a salt it's usually smaller, and in an alloy it also counts how the atoms share the space.", "Our own script averages the atoms' charges, and gives any maximum of the density on a bond between two like atoms of a non-metal or metalloid to those atoms.", "The remaining notes are on the crystal's structure and ground state.", "The gap in r²SCAN is typically 20 to 30% too narrow, by our tests."], "values": {"mean_charges_e": {"Mg": 1.78, "O": -1.46, "H": 0.6, "F": -0.91}, "mean_basin_volumes_Å3": {"Mg": 4.5, "O": 15.0, "H": 1.9, "F": 14.2}}, "structure": {"cell": {"a": 4.59, "b": 5.222, "c": 8.684}, "sites": [["Mg", "2a", 0, 0, 0], ["Mg", "4f", 0, 0.5, 0.181], ["O", "4g", 0.2158, 0.3326, 0], ["H", "4g", 0.4238, 0.3116, 0], ["F", "8h", 0.2426, 0.8312, 0.1653]], "relaxed_in": "r²SCAN", "starting_structure": "a guess, made by putting other elements into another crystal's structure, and relaxing or resizing it with learned potentials"}, "ground_state": {"method": "r²SCAN", "program": "our DFT code", "energy_above_hull_meV_per_atom": 0, "magnetic_order": "none"}, "run_times": {"this_property": ["Our DFT code, r²SCAN single point with Bader charges (22 atoms, 180 k-points): 27 s on 4 vCPUs (Intel Xeon)."]}}